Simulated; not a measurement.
{"material": "P-4m2 AlGaAs₂(100) [zincblende (110)] on I-4 ZnGa₂Te₄(100)", "family": "junctions of semiconductors and insulators", "design": {"substrate": "ZnGa2Te4", "film": "AlGaAs2", "fit": 1}, "method": "One abrupt interface between two stoichiometric slabs in vacuum, at 0 K, with the film strained to the substrate. Indices are on the axes of each space group's standard setting. Each crystal was relaxed beforehand in r²SCAN+rVV10 in VASP. The learned potential PET-MAD ranked its faces and endings, and with D3 chose the arrangement, and but for magnetic metals and some other magnets set the film's thinning and inner displacements and each slab's far face, which DFT holds as they are. r²SCAN+rVV10 in our DFT code (PAW, 480 eV, dipole correction) relaxed up to 6 Å on each side of the interface, and the same atoms of each slab alone, for up to three pairs of endings. The values are those of the pair with the highest work of separation less the cost of its two cuts, which is the potential's less what the bare slabs gain in DFT. Band edges are those of the unstrained bulk crystals in HSE06, plus any spin–orbit shift from r²SCAN in VASP, lined up by the atoms' potentials in each slab's middle, and followed to the interface along any field there.", "check_against_measurements": {"summary": "The valence offsets were compared with published measurements on 103 pairs, whatever face was measured, and the conduction offsets on 40, many of them derived from measured gaps. They were 0.91 and 0.93 eV off (root mean square). Half of the valence offsets were within 0.38 eV, but 19 missed by over 1 eV, and the worst by 3.9 eV. Sorted afterwards, those with a face that is said to be made neutral by a partly filled plane, or with a warning of a field, did no better than predicting no change, and those with a gap of over 6 eV were about 1.2 eV off. The work and the dipole are unchecked. About a fifth of the library was added after this comparison: most of its magnets, ordered alloys and semimetals, every crystal of over 24 atoms, and those with Pr, Nd or a noble gas.", "properties": {"valence offset": {"bar": "missed, with a mean error in a change of 0.92 eV, against a bar of 0.35 and 1.76 for predicting no change", "least_change_taken_as_resolved": "0.95 eV"}, "conduction offset": {"bar": "missed, with a mean error in a change of 0.70 eV, against a bar of 0.35 and 1.42 for predicting no change", "least_change_taken_as_resolved": "0.95 eV"}}}, "known_limit": "Our DFT code often warns that a k-mesh, which is shifted off Γ, lacks the crystal's symmetry. For 107 bulk crystals with that warning, the HSE06 gaps were within 0.1 eV of VASP's. Its effect on the slabs is untested.", "warnings": ["Under this face, AlGaAs₂'s ordered cell has planes with unlike shares of Ga and Al, where a random alloy's are alike. So its bare levels and the values belong to this ordering and ending, and needn't be the alloy's.", "AlGaAs₂ is a small ordered cell, which stands for a crystal whose mixed atoms are usually disordered. Its gap and band edges may differ from a random one's by a few tenths of an eV.", "Nothing tests how far the two crystals would react in time, or whether this interface could be grown. Other faces, endings or oxygen contents can give very different values."], "caution": "Some of these results are doubtful; see the notes after them.", "substrate": {"formula": "ZnGa2Te4", "space_group": "I-4", "lattice_lengths_A": [5.977, 5.977, 11.822], "face": "(100)", "cells_in_the_ending": 1, "outer_planes_before_relaxing": "Te₂, ZnGa₂ at 1.6 Å, Te₄ at 3.1 Å (the cut goes through a plane of Te₄, and leaves it partly filled, with Te₂)", "on_the_relaxed_bare_face": "each element's outermost atom lies at a depth of 0.0 Å for Te, 1.5 Å for Ga and 2.0 Å for Zn", "hse06_gap_eV": 1.54, "r2scan_rvv10_gap_without_spin_orbit_coupling_eV": 1.39, "spin_orbit_coupling_included": true, "bare_ionisation_energy_eV": 5.7, "bare_electron_affinity_eV": 4.16}, "film": {"formula": "AlGaAs2", "space_group": "P-4m2", "lattice_lengths_A": [3.996, 3.996, 5.672], "face": "(100)", "cells_in_the_ending": 1, "outer_planes_before_relaxing": "AlAs, GaAs at 2.0 Å", "on_the_relaxed_bare_face": "each element's outermost atom lies at a depth of 0.0 Å for As, 0.7 Å for Al and 2.1 Å for Ga", "note": "The lattice lengths are the unstrained crystal's, and the bare levels the strained film's.", "hse06_gap_eV": 1.75, "r2scan_rvv10_gap_without_spin_orbit_coupling_eV": 1.46, "spin_orbit_coupling_included": true, "bare_ionisation_energy_eV": 5.5, "bare_electron_affinity_eV": 3.75}, "fit": "6 cells of AlGaAs₂(100) on 2 of ZnGa₂Te₄(100), with [001] along [001], in 141.3 Å² and 256 atoms; the film is strained by +4.2% and −0.3% in the plane and −1.4% along its normal", "values": {"valence_offset_eV": 0.03, "conduction_offset_eV": 0.24, "work_of_separation_J_per_m2": 0.39, "shortest_distance_across_A": 2.58, "interface_dipole_eV": -0.17, "alignment": "between types I and II, as the two valence edges are nearly level"}, "standard_errors": {}, "definitions": {"valence_offset_eV": "The film's valence edge less the substrate's.", "conduction_offset_eV": "The film's conduction edge less the substrate's.", "work_of_separation_J_per_m2": "The energy to part the interface into two relaxed slabs, with the film still strained.", "shortest_distance_across_A": "The shortest distance between an atom of the substrate and one of the film.", "interface_dipole_eV": "How far joining raises the film's levels against the substrate's, from where a common vacuum level puts them."}, "search": ["the learned potential PET-MAD, with D3's dispersion, relaxed 32 placings of 2 pairs of endings, and has a work of separation of 0.35 J/m² for this one", "ZnGa₂Te₄ ends, before relaxing and in one cell of its face, in Te₂, ZnGa₂ at 1.6 Å, Te₄ at 3.1 Å (the cut goes through a plane of Te₄, and leaves it partly filled, with Te₂)", "AlGaAs₂ ends, before relaxing and in one cell of its face, in AlAs, GaAs at 2.0 Å", "AlGaAs₂'s indices are on its ordered cell's axes, and its (100) is the (110) face of its parent zincblende"], "other_endings": ["in the same DFT with AlGaAs₂ ending in GaAs, AlAs at 2.0 Å, which ranks 0.10 J/m² behind: valence offset −0.21 eV, conduction offset +0.00 eV, dipole −0.32 eV and work of separation 0.29 J/m², with a bare ionisation energy of 5.59 eV for AlGaAs₂ and As–Te nearest across (its joined cell's furthest atom, of Te, moved 1.01 Å)"], "bonding": "shortest distance across 2.58 Å (As–Te, the film's atom first); contacts within 1.17 times their covalent radii and 0.7 Å of both atoms' shortest: As–Te 1.4 per nm² at 2.58–2.62 Å, Al–Ga 1.4 per nm² at 2.65–2.67 Å, Al–Te 2.1 per nm² at 2.67–2.89 Å", "structure": {"cell_A": [[0.0, 11.822, 0.0], [-11.955, 0.0, 0.0], [0.0, 0.0, 61.44]], "symbols": "Te Te Zn Ga Ga Te Te Te Te Zn Ga Ga Te Te Te Te Zn Ga Ga Te Te Te Te Zn Ga Ga Te Te Te Te Zn Ga Ga Te Te Te Te Zn Ga Ga Te Te Te Te Zn Ga Ga Te Te Te Te Zn Ga Ga Te Te Te Te Zn Ga Ga Te Te Te Te Zn Ga Ga Te Te Te Te Zn Ga Ga Te Te Te Te Zn Ga Ga Te Te Te Te Zn Ga Ga Te Te Te Te Zn Ga Ga Te Te Te Te Zn Ga Ga Te Te Te Te Zn Ga Ga Te Te Ga As Al As Ga As Al As Ga As Al As Ga As Al As Ga As Al As Ga As Al As Ga As Al As Ga As Al As Ga As Al As Ga As Al As Ga As Al As Ga As Al As Ga As Al As Ga As Al As Ga As Al As Ga As Al As Ga As Al As Ga As Al As Ga As Al As Ga As Al As Ga As Al As Ga As Al As Ga As Al As Ga As Al As Ga As Al As Ga As Al As Ga As Al As Ga As Al As Ga As Al As Ga As Al As Ga As Al As Ga As Al As Ga As Al As Ga As Al As Ga As Al As Ga As Al As", "substrate_atoms": 112, "positions_from_the_learned_potential_A": [[-1.44, 7.31, 6.95], [-4.54, 10.42, 7.04], [-2.61, 6.39, 8.97], [-3.36, 11.37, 9.04], [-0.04, 8.8, 8.46], [-4.56, 1.61, 10.04], [-1.4, 4.33, 10.06], [-1.49, 10.18, 10.3], [-4.48, 7.57, 10.3], [-11.95, 0.04, 11.69], [-11.95, 5.9, 11.67], [-2.97, 2.97, 11.68], [-1.58, 7.49, 13.07], [-4.38, 10.25, 13.09], [-4.58, 4.33, 13.26], [-1.41, 1.58, 13.28], [-2.99, 5.91, 14.67], [-2.99, 11.82, 14.67], [-0.0, 8.87, 14.67], [-4.57, 1.58, 16.06], [-1.39, 4.33, 16.08], [-1.6, 10.25, 16.25], [-4.4, 7.49, 16.27], [-0.0, 11.82, 17.66], [-0.0, 5.91, 17.66], [-2.99, 2.96, 17.66], [-1.58, 7.49, 19.05], [-4.38, 10.25, 19.07], [-4.58, 4.33, 19.24], [-1.41, 1.58, 19.25], [-2.99, 5.91, 20.65], [-2.99, 11.82, 20.65], [-0.0, 8.87, 20.65], [-4.57, 1.58, 22.04], [-1.39, 4.33, 22.06], [-1.6, 10.25, 22.23], [-4.4, 7.49, 22.24], [-0.0, 11.82, 23.64], [-0.0, 5.91, 23.64], [-2.99, 2.96, 23.64], [-1.58, 7.49, 25.03], [-4.38, 10.25, 25.04], [-4.58, 4.33, 25.22], [-1.41, 1.58, 25.23], [-3.11, 6.03, 26.73], [-2.92, 11.75, 26.57], [-11.9, 8.79, 26.63], [-4.39, 1.7, 27.79], [-1.3, 4.74, 28.23], [-1.64, 10.08, 28.19], [-4.64, 7.57, 28.39], [-6.04, 0.28, 29.12], [-6.58, 6.24, 29.87], [-2.83, 3.04, 29.47], [-4.34, 4.9, 30.68], [-1.7, 1.36, 31.07], [-7.42, 7.31, 6.95], [-10.52, 10.42, 7.04], [-8.59, 6.39, 8.97], [-9.34, 11.37, 9.04], [-6.01, 8.8, 8.46], [-10.54, 1.61, 10.04], [-7.38, 4.33, 10.06], [-7.47, 10.18, 10.3], [-10.46, 7.57, 10.3], [-5.97, 0.04, 11.69], [-5.97, 5.9, 11.67], [-8.95, 2.97, 11.68], [-7.56, 7.49, 13.07], [-10.36, 10.25, 13.09], [-10.56, 4.33, 13.26], [-7.39, 1.58, 13.28], [-8.97, 5.91, 14.67], [-8.97, 11.82, 14.67], [-5.98, 8.87, 14.67], [-10.55, 1.58, 16.06], [-7.37, 4.33, 16.08], [-7.57, 10.25, 16.25], [-10.37, 7.49, 16.27], [-5.98, 11.82, 17.66], [-5.98, 5.91, 17.66], [-8.97, 2.96, 17.66], [-7.56, 7.49, 19.05], [-10.36, 10.25, 19.07], [-10.56, 4.33, 19.24], [-7.39, 1.58, 19.25], [-8.97, 5.91, 20.65], [-8.97, 11.82, 20.65], [-5.98, 8.87, 20.65], [-10.55, 1.58, 22.04], [-7.37, 4.33, 22.06], [-7.57, 10.25, 22.23], [-10.37, 7.49, 22.24], [-5.98, 11.82, 23.64], [-5.98, 5.91, 23.64], [-8.97, 2.96, 23.64], [-7.56, 7.49, 25.03], [-10.36, 10.25, 25.04], [-10.56, 4.33, 25.22], [-7.39, 1.58, 25.23], [-9.03, 5.95, 26.61], [-8.93, 11.75, 26.57], [-6.0, 8.89, 26.62], [-10.48, 1.53, 27.92], [-7.29, 4.51, 27.95], [-7.56, 10.25, 28.26], [-10.31, 7.52, 28.3], [-0.34, 0.21, 29.21], [-11.83, 6.16, 30.14], [-8.67, 2.82, 29.35], [-10.57, 3.69, 30.82], [-6.89, 1.83, 30.95], [-1.41, 8.61, 53.81], [-3.4, 1.51, 54.49], [-3.4, 0.17, 52.41], [-1.41, 10.53, 52.32], [-1.4, 9.02, 50.34], [-3.4, 1.62, 50.38], [-3.4, 0.16, 48.39], [-1.41, 10.52, 48.39], [-1.41, 9.03, 46.42], [-3.4, 1.65, 46.42], [-3.4, 0.16, 44.45], [-1.41, 10.52, 44.45], [-1.41, 9.03, 42.48], [-3.4, 1.65, 42.48], [-3.4, 0.16, 40.51], [-1.41, 10.52, 40.51], [-1.41, 9.03, 38.53], [-3.4, 1.65, 38.53], [-3.42, 0.13, 36.59], [-1.4, 10.56, 36.64], [-1.37, 9.09, 34.69], [-3.33, 1.54, 34.59], [-3.28, 11.65, 32.75], [-1.35, 10.17, 32.54], [-1.41, 2.7, 53.81], [-3.4, 7.42, 54.49], [-3.4, 6.08, 52.41], [-1.41, 4.62, 52.32], [-1.4, 3.1, 50.34], [-3.4, 7.53, 50.38], [-3.4, 6.07, 48.39], [-1.41, 4.61, 48.39], [-1.41, 3.12, 46.42], [-3.4, 7.56, 46.42], [-3.4, 6.07, 44.45], [-1.41, 4.61, 44.45], [-1.41, 3.12, 42.48], [-3.4, 7.56, 42.48], [-3.4, 6.07, 40.51], [-1.41, 4.61, 40.51], [-1.41, 3.12, 38.53], [-3.4, 7.56, 38.53], [-3.41, 6.08, 36.57], [-1.41, 4.61, 36.59], [-1.4, 3.1, 34.66], [-3.4, 7.72, 34.69], [-3.27, 5.89, 33.17], [-1.41, 4.51, 32.69], [-5.4, 8.61, 53.81], [-7.39, 1.51, 54.49], [-7.38, 0.17, 52.41], [-5.39, 10.53, 52.32], [-5.39, 9.02, 50.34], [-7.38, 1.62, 50.38], [-7.38, 0.16, 48.39], [-5.39, 10.52, 48.39], [-5.39, 9.03, 46.42], [-7.38, 1.65, 46.42], [-7.38, 0.16, 44.45], [-5.39, 10.52, 44.45], [-5.39, 9.03, 42.48], [-7.38, 1.65, 42.48], [-7.38, 0.16, 40.51], [-5.39, 10.52, 40.51], [-5.39, 9.03, 38.53], [-7.38, 1.65, 38.53], [-7.4, 0.12, 36.61], [-5.41, 10.5, 36.54], [-5.41, 9.15, 34.43], [-7.43, 1.55, 34.63], [-7.41, 11.76, 32.74], [-5.37, 10.43, 32.34], [-5.4, 2.7, 53.81], [-7.39, 7.42, 54.49], [-7.38, 6.08, 52.41], [-5.39, 4.62, 52.32], [-5.39, 3.1, 50.34], [-7.38, 7.53, 50.38], [-7.38, 6.07, 48.39], [-5.39, 4.61, 48.39], [-5.39, 3.12, 46.42], [-7.38, 7.56, 46.42], [-7.38, 6.07, 44.45], [-5.39, 4.61, 44.45], [-5.39, 3.12, 42.48], [-7.38, 7.56, 42.48], [-7.38, 6.07, 40.51], [-5.39, 4.61, 40.51], [-5.39, 3.12, 38.53], [-7.38, 7.56, 38.53], [-7.38, 6.12, 36.48], [-5.41, 4.59, 36.53], [-5.38, 2.85, 34.71], [-7.39, 7.62, 34.44], [-7.31, 6.15, 32.43], [-5.39, 4.69, 33.08], [-9.38, 8.61, 53.81], [-11.37, 1.51, 54.49], [-11.37, 0.17, 52.41], [-9.38, 10.53, 52.32], [-9.37, 9.02, 50.34], [-11.37, 1.62, 50.38], [-11.37, 0.16, 48.39], [-9.38, 10.52, 48.39], [-9.38, 9.03, 46.42], [-11.37, 1.65, 46.42], [-11.37, 0.16, 44.45], [-9.38, 10.52, 44.45], [-9.38, 9.03, 42.48], [-11.37, 1.65, 42.48], [-11.37, 0.16, 40.51], [-9.38, 10.52, 40.51], [-9.38, 9.03, 38.53], [-11.37, 1.65, 38.53], [-11.34, 0.16, 36.58], [-9.38, 10.49, 36.55], [-9.37, 9.13, 34.44], [-11.36, 1.63, 34.58], [-11.38, 11.56, 33.0], [-9.39, 10.39, 32.32], [-9.38, 2.7, 53.81], [-11.37, 7.42, 54.49], [-11.37, 6.08, 52.41], [-9.38, 4.62, 52.32], [-9.37, 3.1, 50.34], [-11.37, 7.53, 50.38], [-11.37, 6.07, 48.39], [-9.38, 4.61, 48.39], [-9.38, 3.12, 46.42], [-11.37, 7.56, 46.42], [-11.37, 6.07, 44.45], [-9.38, 4.61, 44.45], [-9.38, 3.12, 42.48], [-11.37, 7.56, 42.48], [-11.37, 6.07, 40.51], [-9.38, 4.61, 40.51], [-9.38, 3.12, 38.53], [-11.37, 7.56, 38.53], [-11.36, 6.08, 36.56], [-9.36, 4.63, 36.56], [-9.36, 3.09, 34.64], [-11.35, 7.66, 34.66], [-11.61, 6.17, 32.77], [-9.44, 4.86, 32.83]], "relaxed_positions_A": [[-1.44, 7.31, 6.95], [-4.54, 10.42, 7.04], [-2.61, 6.39, 8.97], [-3.36, 11.37, 9.04], [-0.04, 8.8, 8.46], [-4.56, 1.61, 10.04], [-1.4, 4.33, 10.06], [-1.49, 10.18, 10.3], [-4.48, 7.57, 10.3], [-11.95, 0.04, 11.69], [-11.95, 5.9, 11.67], [-2.97, 2.97, 11.68], [-1.58, 7.49, 13.07], [-4.38, 10.25, 13.09], [-4.58, 4.33, 13.26], [-1.41, 1.58, 13.28], [-2.99, 5.91, 14.67], [-2.99, 11.82, 14.67], [0.0, 8.87, 14.67], [-4.57, 1.58, 16.06], [-1.39, 4.33, 16.08], [-1.6, 10.25, 16.25], [-4.4, 7.49, 16.27], [0.0, 11.82, 17.66], [0.0, 5.91, 17.66], [-2.99, 2.96, 17.66], [-1.58, 7.49, 19.05], [-4.38, 10.25, 19.07], [-4.58, 4.33, 19.24], [-1.41, 1.58, 19.25], [-2.99, 5.91, 20.65], [-2.99, 11.82, 20.65], [0.0, 8.87, 20.65], [-4.57, 1.58, 22.04], [-1.39, 4.33, 22.06], [-1.6, 10.25, 22.23], [-4.4, 7.49, 22.24], [0.0, 11.82, 23.64], [0.0, 5.91, 23.64], [-2.99, 2.96, 23.64], [-1.58, 7.49, 25.03], [-4.38, 10.25, 25.04], [-4.58, 4.33, 25.22], [-1.41, 1.58, 25.23], [-3.1, 6.02, 26.74], [-2.91, 11.74, 26.58], [-11.89, 8.79, 26.63], [-4.4, 1.68, 27.77], [-1.29, 4.72, 28.2], [-1.63, 10.08, 28.2], [-4.63, 7.58, 28.37], [-6.01, 0.25, 29.15], [-6.56, 6.24, 29.87], [-2.83, 3.04, 29.43], [-4.33, 4.89, 30.69], [-1.74, 1.38, 31.06], [-7.42, 7.31, 6.95], [-10.52, 10.42, 7.04], [-8.59, 6.39, 8.97], [-9.34, 11.37, 9.04], [-6.01, 8.8, 8.46], [-10.54, 1.61, 10.04], [-7.38, 4.33, 10.06], [-7.47, 10.18, 10.3], [-10.46, 7.57, 10.3], [-5.97, 0.04, 11.69], [-5.97, 5.9, 11.67], [-8.95, 2.97, 11.68], [-7.56, 7.49, 13.07], [-10.36, 10.25, 13.09], [-10.56, 4.33, 13.26], [-7.39, 1.58, 13.28], [-8.97, 5.91, 14.67], [-8.97, 11.82, 14.67], [-5.98, 8.87, 14.67], [-10.55, 1.58, 16.06], [-7.37, 4.33, 16.08], [-7.57, 10.25, 16.25], [-10.37, 7.49, 16.27], [-5.98, 11.82, 17.66], [-5.98, 5.91, 17.66], [-8.97, 2.96, 17.66], [-7.56, 7.49, 19.05], [-10.36, 10.25, 19.07], [-10.56, 4.33, 19.24], [-7.39, 1.58, 19.25], [-8.97, 5.91, 20.65], [-8.97, 11.82, 20.65], [-5.98, 8.87, 20.65], [-10.55, 1.58, 22.04], [-7.37, 4.33, 22.06], [-7.57, 10.25, 22.23], [-10.37, 7.49, 22.24], [-5.98, 11.82, 23.64], [-5.98, 5.91, 23.64], [-8.97, 2.96, 23.64], [-7.56, 7.49, 25.03], [-10.36, 10.25, 25.04], [-10.56, 4.33, 25.22], [-7.39, 1.58, 25.23], [-9.03, 5.95, 26.62], [-8.93, 11.75, 26.58], [-6.0, 8.89, 26.62], [-10.46, 1.52, 27.93], [-7.28, 4.52, 27.94], [-7.57, 10.25, 28.26], [-10.31, 7.52, 28.3], [-0.33, 0.21, 29.24], [-11.83, 6.14, 30.16], [-8.65, 2.84, 29.37], [-10.55, 3.66, 30.85], [-6.86, 1.83, 30.96], [-1.41, 8.62, 53.83], [-3.4, 1.52, 54.51], [-3.4, 0.18, 52.43], [-1.41, 10.54, 52.34], [-1.4, 9.02, 50.36], [-3.4, 1.63, 50.4], [-3.4, 0.17, 48.41], [-1.41, 10.53, 48.41], [-1.41, 9.04, 46.44], [-3.4, 1.66, 46.44], [-3.4, 0.17, 44.47], [-1.41, 10.53, 44.47], [-1.41, 9.04, 42.5], [-3.4, 1.66, 42.5], [-3.4, 0.17, 40.53], [-1.41, 10.53, 40.53], [-1.41, 9.04, 38.55], [-3.4, 1.66, 38.55], [-3.42, 0.14, 36.6], [-1.4, 10.57, 36.64], [-1.37, 9.1, 34.69], [-3.34, 1.55, 34.58], [-3.3, 11.65, 32.76], [-1.36, 10.18, 32.53], [-1.41, 2.71, 53.83], [-3.4, 7.43, 54.51], [-3.4, 6.09, 52.43], [-1.41, 4.63, 52.34], [-1.4, 3.11, 50.36], [-3.4, 7.54, 50.4], [-3.4, 6.08, 48.41], [-1.41, 4.61, 48.41], [-1.41, 3.13, 46.44], [-3.4, 7.57, 46.44], [-3.4, 6.08, 44.47], [-1.41, 4.61, 44.47], [-1.41, 3.13, 42.5], [-3.4, 7.57, 42.5], [-3.4, 6.08, 40.53], [-1.41, 4.61, 40.53], [-1.41, 3.13, 38.55], [-3.4, 7.57, 38.55], [-3.41, 6.08, 36.59], [-1.41, 4.61, 36.6], [-1.4, 3.12, 34.65], [-3.4, 7.72, 34.7], [-3.26, 5.89, 33.19], [-1.4, 4.51, 32.68], [-5.4, 8.62, 53.83], [-7.39, 1.52, 54.51], [-7.39, 0.18, 52.43], [-5.39, 10.54, 52.34], [-5.39, 9.02, 50.36], [-7.38, 1.63, 50.4], [-7.39, 0.17, 48.41], [-5.39, 10.53, 48.41], [-5.39, 9.04, 46.44], [-7.39, 1.66, 46.44], [-7.39, 0.17, 44.47], [-5.39, 10.53, 44.47], [-5.39, 9.04, 42.5], [-7.39, 1.66, 42.5], [-7.39, 0.17, 40.53], [-5.39, 10.53, 40.53], [-5.39, 9.04, 38.55], [-7.39, 1.66, 38.55], [-7.41, 0.13, 36.63], [-5.41, 10.5, 36.55], [-5.42, 9.16, 34.44], [-7.44, 1.56, 34.64], [-7.42, 11.77, 32.76], [-5.39, 10.44, 32.34], [-5.4, 2.71, 53.83], [-7.39, 7.43, 54.51], [-7.39, 6.09, 52.43], [-5.39, 4.63, 52.34], [-5.39, 3.11, 50.36], [-7.38, 7.54, 50.4], [-7.39, 6.08, 48.41], [-5.39, 4.61, 48.41], [-5.39, 3.13, 46.44], [-7.39, 7.57, 46.44], [-7.39, 6.08, 44.47], [-5.39, 4.61, 44.47], [-5.39, 3.13, 42.5], [-7.39, 7.57, 42.5], [-7.39, 6.08, 40.53], [-5.39, 4.61, 40.53], [-5.39, 3.13, 38.55], [-7.39, 7.57, 38.55], [-7.38, 6.13, 36.5], [-5.41, 4.59, 36.55], [-5.38, 2.86, 34.73], [-7.39, 7.63, 34.46], [-7.32, 6.17, 32.43], [-5.38, 4.71, 33.08], [-9.38, 8.62, 53.83], [-11.37, 1.52, 54.51], [-11.37, 0.18, 52.43], [-9.38, 10.54, 52.34], [-9.37, 9.02, 50.36], [-11.37, 1.63, 50.4], [-11.37, 0.17, 48.41], [-9.38, 10.53, 48.41], [-9.38, 9.04, 46.44], [-11.37, 1.66, 46.44], [-11.37, 0.17, 44.47], [-9.38, 10.53, 44.47], [-9.38, 9.04, 42.5], [-11.37, 1.66, 42.5], [-11.37, 0.17, 40.53], [-9.38, 10.53, 40.53], [-9.38, 9.04, 38.55], [-11.37, 1.66, 38.55], [-11.34, 0.17, 36.6], [-9.38, 10.49, 36.56], [-9.38, 9.14, 34.46], [-11.36, 1.65, 34.59], [-11.4, 11.58, 33.01], [-9.4, 10.4, 32.33], [-9.38, 2.71, 53.83], [-11.37, 7.43, 54.51], [-11.37, 6.09, 52.43], [-9.38, 4.63, 52.34], [-9.37, 3.11, 50.36], [-11.37, 7.54, 50.4], [-11.37, 6.08, 48.41], [-9.38, 4.61, 48.41], [-9.38, 3.13, 46.44], [-11.37, 7.57, 46.44], [-11.37, 6.08, 44.47], [-9.38, 4.61, 44.47], [-9.38, 3.13, 42.5], [-11.37, 7.57, 42.5], [-11.37, 6.08, 40.53], [-9.38, 4.61, 40.53], [-9.38, 3.13, 38.55], [-11.37, 7.57, 38.55], [-11.37, 6.08, 36.58], [-9.36, 4.63, 36.59], [-9.37, 3.1, 34.65], [-11.35, 7.66, 34.68], [-11.61, 6.18, 32.79], [-9.44, 4.87, 32.84]], "largest_force_eV_per_A": 0.026}, "notes_on_the_results": {"warnings": ["ZnGa₂Te₄'s bare levels, and so the dipole, are those of its partly filled plane, and may be far from a real surface's. So may the line-up, where the crystals hardly bond."]}, "run_times": ["structure search with the learned potential PET-MAD and D3 (256 atoms): 871 s on 16 vCPUs (AMD EPYC).", "r²SCAN+rVV10 potentials and edges of a bulk crystal in our DFT code, 2 runs (4 to 7 atoms): 7 s each on 16 vCPUs (AMD EPYC, Intel Xeon).", "HSE06 band edges of a bulk crystal in our DFT code, 2 runs (4 to 7 atoms): 9 to 13 s each on 16 vCPUs (AMD EPYC).", "r²SCAN+rVV10 relaxation of a slab in our DFT code, 5 runs (112 to 256 atoms): 152 to 2,806 s each on 16 vCPUs (AMD EPYC, Intel Xeon).", "r²SCAN+rVV10 single point of a slab in our DFT code, 5 runs (112 to 256 atoms): 117 to 747 s each on 16 vCPUs (AMD EPYC, Intel Xeon)."]}